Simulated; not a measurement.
{"film": "amorphous In–Ga oxide (In:Ga = 2:1)", "defect": "an added H₂ molecule", "series": "H₂ molecules in amorphous In–Ga oxide (In:Ga = 2:1), from site to site", "method": "Plane-wave PAW DFT in our DFT code, at the one k-point (¼, ¼, ¼) and at the film's own fixed lattice. r²SCAN found the structures, with the middle of a smooth cutoff at 330 eV in the searches and then at 540 eV. HSE06, DD-PBE0 and HISS are single points at those structures, at 510 eV. DD-PBE0 has 1/ε∞ = 0.259 of exact exchange, by the film's calculated ε∞, and HISS is a double range-separated hybrid. An even number of electrons was relaxed without spin, and then tested for a lower magnetic state in r²SCAN, but in the hybrids only at saddles with a narrow gap. \"HSE06, relaxed\" is no single point, but has each structure converged again in HSE06. At each charge DFT relaxed starting structures about the site, and for a full shell that stayed there a learned potential proposed more. The lowest form at the site was taken, which needn't be the lowest in the cell. Where hops were searched, it then settled, step by step, into any lower minimum that it reaches with its electrons kept, either over less than 0.2 eV or, if that minimum is no hop away, by a way no higher than its lowest hop. Values are for the settled form unless they say otherwise. Only intact H₂ was searched, and a split pair may lie lower. Its turning is treated as a harmonic vibration, which is crude in a wide void. A hop moves an O or H by over 1.5 Å to another site, or changes what an H is bonded to. It keeps any trapped electrons at every minimum and saddle on its way, and in r²SCAN has a barrier back of at least 0.15 eV. Its barrier is r²SCAN's highest saddle over the start, with no zero-point energy or correction for images. Where it has several, those within 0.1 eV of that one were tested too, and some lower ones, as where its prefactor is large. Its rate adds the waiting time over any of them that lengthens the wait by a quarter or more in some method. An untested one may still be the slowest. A rate is along that one way, and counts no time in any minimum but the start. A hop's end may fall further. A single hop may be undone, so these aren't the activation energies of diffusion. Climbing-image nudged elastic bands (NEBs) ran towards the likeliest neighbouring minima. A saddle was sought at each hump, and any that converged was relaxed down both sides, until saddles, or NEBs with no hump, joined the two ends, or a few rounds had run. The lowest hops found are given, with each sort of end in turn. Rates are from harmonic transition-state theory with quantum modes and no thermal expansion, times Skodje and Truhlar's tunnelling factor for a parabolic barrier. A prefactor is one saddle's rate divided by exp(−barrier/kT), so it includes the zero-point energy, which the barrier leaves out. Every method's rate has r²SCAN's prefactor, in which any other mode within 15 cm⁻¹ of zero counts as 15. The modes are the whole cell's, at the lower cutoff. Structures and charges are r²SCAN's. In, Ga and Zn count as bonded to O within 2.65, 2.35 and 2.5 Å, and to H within 2.45, 2.2 and 2.25. A bond to O is broken or made if it passes that by 0.15 Å on both sides. Coordinates are in Å from the O, the vacant site, the H or the middle of two H.", "film's_making": "The film is modelled by 8 cubic, periodic and stoichiometric cells of 180 atoms, with no surface and no hydrogen of their own. A learned potential cooled each from a melt, at 10 K/ps from 1,900 to 700 K, at no pressure. r²SCAN relaxed the cells to zero pressure, though a cube keeps a shear stress of about 1 GPa, and aged them: it put a vacancy (neutral, and +2) or a proton at each O, or a hydride beside each metal atom, relaxed, undid that and relaxed again, and kept any form that was over 0.04 eV lower with no O–O or metal–metal bond. A wider search can still find lower ones. A sputtered or ALD film isn't made so, and its structure may differ.", "known_errors": "At 34 sites r²SCAN's search was repeated with twice the effort and another seed. Of their 50 lowest barriers, 37 stayed within 0.05 eV. The rest moved by a median of 24%, and three several-fold, mostly as the defect began in another form. At the full cutoff and with opposite finite differences, 12 hops' r²SCAN prefactors moved by 0.08 of a decade (root mean square; 20%), but the harmonic approximation itself wasn't tested. Converged again in cells eight times as large, in r²SCAN at the lower cutoff, 61 barriers moved by 0.10 eV (root mean square; 12% of their mean), and most where the defect rearranges the film widely. Nine more had saddles whose filled level lay over r²SCAN's conduction edge or within 0.3 eV of it, and at least four of those ionised. Even with their electrons kept at the defect, the nine fell by 25% on average (17% in HSE06 at those structures), and two by over 75%. At the same structures, 31 r²SCAN barriers differed in VASP by 0.05 eV (root mean square; 6%). Against the RPA at the same structures, 36 barriers of defects with H were on average 12% lower in r²SCAN, and 7 to 8% in HSE06 and DD-PBE0, while HISS's scattered by 12%. For 24 of bare vacancies, the root mean square difference was 5% in HSE06 and DD-PBE0, 10% in r²SCAN and 14% in HISS.", "lab_check": "We found no measured barrier or rate that is known to be this defect's, so these values are unchecked. Models of films' anneals and transistors' drift that were built on like calculations have missed their tests against measurements.", "cell": {"atoms": "In48 Ga24 O108", "side_Å": 13.21, "film's_density_g/cm³": 6.44}, "site": "cell 7, site 140, an O that was chosen beside its cell's widest void", "charges": [{"charge": "0", "start": {"hydrogen_is": "H₂", "hydrogen": [{"nearest_O_Å": 2.213, "other_H_Å": 0.747, "Bader_charge_e": 0.05}, {"nearest_O_Å": 2.331, "other_H_Å": 0.747, "Bader_charge_e": -0.07}]}, "search": "33 relaxations at neighbouring places, 29 NEBs and 31 saddles", "hops": [{"hop": "from H₂ to one H on metal and a hydroxyl", "saddles_on_the_way": 1, "H_moves_Å": [1.04, 0.86], "film's_change": {"furthest_move": "In by 0.46 Å"}, "saddle": {"its_unstable_mode_moves_most": "H", "hydrogen": [{"nearest_O_Å": 1.244, "next_O_Å": 2.49, "between_those_O_Å": 3.07, "nearest_O's_metals": "In at 2.14 Å (5 O), Ga at 2.17 Å (6 O), In at 2.23 Å (6 O)", "other_H_Å": 1.018, "Bader_charge_e": 0.42}, {"nearest_O_Å": 2.261, "its_metals": "In at 2.17 Å (5 O)", "other_H_Å": 1.018, "Bader_charge_e": -0.43}], "atoms_within_3.5_Å_of_the_moving_H_xyz": "H 0.00 0.00 0.00; H -0.50 0.54 -0.71; O 0.59 -0.71 0.83; O 1.21 2.18 0.00; In -0.69 -2.35 1.31; Ga 0.87 0.25 2.76; In -0.08 2.49 -1.54; O -0.92 0.86 2.68; In 2.68 0.97 -0.97; In 2.16 -2.10 0.07; O 2.08 -1.16 -1.85; O -0.75 -1.04 -2.90; O -2.67 -1.58 1.21", "imaginary_wavenumber_cm⁻¹": 1024}, "end": {"hydrogen_is": "one H on metal and a hydroxyl", "hydrogen": [{"nearest_O_Å": 0.99, "next_O_Å": 2.48, "between_those_O_Å": 3.03, "nearest_O's_metals": "In at 2.16 Å (5 O), In at 2.26 Å (6 O), Ga at 2.31 Å (5 O)", "other_H_Å": 1.658, "Bader_charge_e": 0.59}, {"nearest_O_Å": 2.548, "its_metals": "In at 1.89 Å (5 O)", "other_H_Å": 1.658, "Bader_charge_e": -0.48}]}, "end_over_the_start_eV": {"r²SCAN": 0.42, "HSE06": 0.34, "DD-PBE0": 0.34, "HISS": 0.4}, "barrier_eV": {"r²SCAN": 0.66, "HSE06": 0.7, "DD-PBE0": 0.72, "HISS": 0.86, "HSE06, relaxed": 0.71}, "barrier's_range_across_methods": {"eV": 0.2, "percent_of_their_mean": 28}, "zero-point_change_eV": -0.09, "rates": {"100 °C": {"prefactor_THz": 88.0, "log10_of_the_rate_per_second": {"r²SCAN": 5.0, "HSE06": 4.5, "DD-PBE0": 4.3, "HISS": 2.3, "HSE06, relaxed": 4.3}, "range_in_decades": 2.7, "H's_rate_over_D's": 4.2}, "250 °C": {"prefactor_THz": 26.0, "log10_of_the_rate_per_second": {"r²SCAN": 7.1, "HSE06": 6.7, "DD-PBE0": 6.5, "HISS": 5.1, "HSE06, relaxed": 6.5}, "range_in_decades": 1.9, "H's_rate_over_D's": 3.0}, "400 °C": {"prefactor_THz": 13.0, "log10_of_the_rate_per_second": {"r²SCAN": 8.2, "HSE06": 7.9, "DD-PBE0": 7.8, "HISS": 6.7, "HSE06, relaxed": 7.8}, "range_in_decades": 1.5, "H's_rate_over_D's": 2.5}}, "notes": ["At the end, relaxing in HSE06 led to another structure, with a move of 0.5 Å, so that has no value."]}, {"hop": "from H₂ to one H on metal and a hydroxyl", "saddles_on_the_way": 1, "H_moves_Å": [1.44, 0.92], "film's_change": {"furthest_move": "Ga by 0.49 Å", "bonds_broken": "1 In–O", "bonds_made": "1 In–O"}, "saddle": {"its_unstable_mode_moves_most": "H", "hydrogen": [{"nearest_O_Å": 1.163, "next_O_Å": 2.52, "between_those_O_Å": 2.95, "nearest_O's_metals": "Ga at 1.91 Å (4 O), In at 2.15 Å (5 O), In at 2.30 Å (6 O)", "other_H_Å": 1.116, "Bader_charge_e": 0.47}, {"nearest_O_Å": 2.23, "its_metals": "Ga at 1.93 Å (4 O)", "other_H_Å": 1.116, "Bader_charge_e": -0.46}], "atoms_within_3.5_Å_of_the_moving_H_xyz": "H 0.00 0.00 0.00; H -0.81 -0.53 -0.56; O 0.89 0.74 0.14; In 0.14 1.68 -1.64; O 0.87 -2.00 1.26; Ga 1.23 1.90 1.63; In 2.69 -0.39 -0.74; Ga -1.80 -0.94 -2.16; O -0.76 -0.35 2.91; O 1.67 0.40 -2.50; O -1.53 0.91 -2.52; O -1.41 2.73 -0.38; Ga 1.02 -1.06 2.97; O 2.09 0.62 2.61; O -3.22 0.39 1.06; O -0.57 -2.25 -2.51", "imaginary_wavenumber_cm⁻¹": 1034}, "end": {"hydrogen_is": "one H on metal and a hydroxyl", "hydrogen": [{"nearest_O_Å": 0.992, "next_O_Å": 1.92, "between_those_O_Å": 2.78, "nearest_O's_metals": "Ga at 1.95 Å (4 O), In at 2.16 Å (5 O), In at 2.35 Å (6 O)", "other_H_Å": 2.093, "Bader_charge_e": 0.63}, {"nearest_O_Å": 2.395, "its_metals": "Ga at 1.72 Å (4 O), In at 2.15 Å (5 O)", "other_H_Å": 2.093, "Bader_charge_e": -0.49}]}, "end_over_the_start_eV": {"r²SCAN": 0.8, "HSE06": 0.69, "DD-PBE0": 0.69, "HISS": 0.72, "HSE06, relaxed": 0.65}, "barrier_eV": {"r²SCAN": 1.14, "HSE06": 1.11, "DD-PBE0": 1.11, "HISS": 1.19, "HSE06, relaxed": 1.1}, "barrier's_range_across_methods": {"eV": 0.09, "percent_of_their_mean": 8}, "zero-point_change_eV": -0.04, "rates": {"100 °C": {"prefactor_THz": 46.0, "log10_of_the_rate_per_second": {"r²SCAN": -1.8, "HSE06": -1.3, "DD-PBE0": -1.4, "HISS": -2.4, "HSE06, relaxed": -1.1}, "range_in_decades": 1.2, "H's_rate_over_D's": 4.1}, "250 °C": {"prefactor_THz": 16.0, "log10_of_the_rate_per_second": {"r²SCAN": 2.2, "HSE06": 2.6, "DD-PBE0": 2.5, "HISS": 1.8, "HSE06, relaxed": 2.7}, "range_in_decades": 0.9, "H's_rate_over_D's": 2.9}, "400 °C": {"prefactor_THz": 9.4, "log10_of_the_rate_per_second": {"r²SCAN": 4.4, "HSE06": 4.7, "DD-PBE0": 4.6, "HISS": 4.1, "HSE06, relaxed": 4.8}, "range_in_decades": 0.7, "H's_rate_over_D's": 2.5}}}, {"hop": "H₂ moves to another place", "saddles_on_the_way": 1, "H_moves_Å": [4.53, 4.41], "film's_change": {"furthest_move": "O by 0.21 Å"}, "saddle": {"its_unstable_mode_moves_most": "H", "hydrogen": [{"nearest_O_Å": 1.941, "its_metals": "Ga at 2.05 Å (4 O), In at 2.31 Å (6 O)", "other_H_Å": 0.771, "Bader_charge_e": -0.18}, {"nearest_O_Å": 1.662, "its_metals": "In at 2.23 Å (6 O)", "other_H_Å": 0.771, "Bader_charge_e": 0.13}], "atoms_within_3.5_Å_of_the_moving_H_xyz": "H 0.00 0.00 0.00; H -0.19 -0.72 -0.18; O 0.06 1.68 -0.97; Ga 1.49 0.51 -1.32; In -1.03 -0.84 1.88; O -0.70 -2.25 0.24; O -2.29 0.40 0.55; O 2.32 -0.83 -0.31; In 0.16 2.35 1.28; In -2.23 0.80 -1.50; Ga 1.24 -2.56 0.09; O 1.18 -1.68 1.97; O -0.36 0.96 2.81; O 1.16 -0.64 -2.73; O 2.18 1.78 1.56; In 2.82 -0.22 1.70", "imaginary_wavenumber_cm⁻¹": 216}, "end": {"hydrogen_is": "H₂", "hydrogen": [{"nearest_O_Å": 2.195, "its_metals": "In at 2.15 Å (6 O), In at 2.37 Å (5 O), In at 2.45 Å (5 O)", "other_H_Å": 0.751, "Bader_charge_e": -0.06}, {"nearest_O_Å": 1.875, "its_metals": "In at 2.21 Å (6 O), In at 2.31 Å (5 O)", "other_H_Å": 0.751, "Bader_charge_e": 0.03}]}, "end_over_the_start_eV": {"r²SCAN": 1.17, "HSE06": 1.14, "DD-PBE0": 1.13, "HISS": 1.13, "HSE06, relaxed": 1.14}, "barrier_eV": {"r²SCAN": 1.37, "HSE06": 1.36, "DD-PBE0": 1.37, "HISS": 1.44, "HSE06, relaxed": 1.36}, "barrier's_range_across_methods": {"eV": 0.07, "percent_of_their_mean": 5}, "zero-point_change_eV": 0.05, "rates": {"100 °C": {"prefactor_THz": 0.53, "log10_of_the_rate_per_second": {"r²SCAN": -6.7, "HSE06": -6.7, "DD-PBE0": -6.7, "HISS": -7.7, "HSE06, relaxed": -6.7}, "range_in_decades": 1.0, "H's_rate_over_D's": 1.0}, "250 °C": {"prefactor_THz": 0.66, "log10_of_the_rate_per_second": {"r²SCAN": -1.4, "HSE06": -1.3, "DD-PBE0": -1.3, "HISS": -2.0, "HSE06, relaxed": -1.3}, "range_in_decades": 0.7, "H's_rate_over_D's": 1.1}, "400 °C": {"prefactor_THz": 0.71, "log10_of_the_rate_per_second": {"r²SCAN": 1.6, "HSE06": 1.6, "DD-PBE0": 1.6, "HISS": 1.1, "HSE06, relaxed": 1.6}, "range_in_decades": 0.5, "H's_rate_over_D's": 1.2}}}]}], "note_on_the_runs": "A run of rough relaxations has up to four, with the time of all and the steps of the longest.", "run_times": ["rough r²SCAN relaxations of a search, in our DFT code, 9 runs (182 atoms): 142 to 908 s each on 8 vCPUs (AMD EPYC).", "rough r²SCAN bands, with their saddles and descents, in our DFT code, 29 runs (182 atoms): 310 to 3,236 s each on 8 vCPUs (AMD EPYC).", "r²SCAN saddle search and single point, in our DFT code, 3 runs (182 atoms): 241 to 285 s each on 8 vCPUs (AMD EPYC).", "single points in HSE06, DD-PBE0, HISS, with the search for lower states, in our DFT code, 6 runs (182 atoms): 38 to 47 s each on one H200.", "HSE06 saddle search and single point, in our DFT code, 3 runs (182 atoms): 32 to 35 s each on one H200.", "r²SCAN relaxation and single point, in our DFT code, 3 runs (182 atoms): 166 to 282 s each on 8 vCPUs (AMD EPYC).", "HSE06 relaxation and single point, in our DFT code, 3 runs (182 atoms): 22 to 27 s each on one H200.", "the whole cell's rough r²SCAN force constants, by finite differences, in our DFT code, 4 runs (182 atoms): 177 to 212 s each on one H200."]}